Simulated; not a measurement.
{"material": "Fm-3m Ag(100) on Pca2₁ PtGeSe(010)", "family": "metals on semiconductors and insulators", "design": {"substrate": "PtGeSe", "film": "Ag", "fit": 1}, "method": "One abrupt interface between two stoichiometric slabs in vacuum, at 0 K, with the film strained to the substrate. Each crystal was relaxed beforehand in r²SCAN+rVV10 in VASP. The learned potential PET-MAD ranked its faces and endings, and with D3 chose the arrangement, and but for a ferromagnet set the film's thinning and inner displacements and each slab's far face, which DFT holds as they are. r²SCAN+rVV10 in our DFT code (PAW, 480 eV, dipole correction) relaxed up to 6 Å on each side of the interface, and the same atoms of each slab alone, for up to three pairs of endings. The values are those of the pair with the highest work of separation less what its two cuts cost in the potential. Band edges are those of the unstrained bulk crystals in HSE06, plus any spin–orbit shift from r²SCAN in VASP, lined up by the atoms' potentials in each slab's middle, and followed to the interface along any field there.", "check_against_measurements": {"summary": "The barriers were compared with published measurements on 249 pairs, whatever face was measured and with a pair's two barriers related by its measured gap, and were 0.45 eV off for electrons and 0.53 for holes (root mean square), with the largest misses on wide gaps. Their differences between two substrates under one metal beat predicting none, though for electrons only narrowly without the gaps of over 5 eV, but those between two metals on one substrate didn't: they were 0.44 eV off against 0.38, though 70% of those measured at 0.2 eV or more had the right sign. The works were compared with those of 62 pairs, mostly from liquid drops on ceramics or glass and then raised by 28% (the median by which the solid metals' calculated surface energies exceed their liquids' measured surface tensions), and were 0.76 J/m² too high on average, most of all on nitrides, SiC and diamond, and their differences were worse than predicting none (1.04 against 0.54 J/m²). The dipole is unchecked. Where two metals' barriers were calculated to differ by 0.65 eV or more, the measured difference was typically a third of that, so a ranking of metals is the calculation's, and may not hold in real contacts. The 25 electron barriers that were calculated at 0.6 eV or less, with 1.5 eV or more for holes, were 0.5 eV too low on average. About a fifth of the library was added after this comparison: most of its magnets, ordered alloys and semimetals, every crystal of over 24 atoms, and those with Pr, Nd or a noble gas. Eleven electron barriers with those metals, seven of them Cr's, were then 0.77 eV off, or 0.43 without Cr on BN, which was 2.2 eV too low. Three more were stopped unfinished.", "properties": {"electron barrier": {"bar": "missed, with an error in a change of substrate of 0.63 eV, against a bar of 0.40 and 1.31 for predicting no change", "least_change_taken_as_resolved": "0.65 eV"}, "hole barrier": {"bar": "missed, with an error in a change of substrate of 0.80 eV, against a bar of 0.40 and 1.71 for predicting no change", "least_change_taken_as_resolved": "0.8 eV"}}, "failed": {"a barrier's change between two metals on one substrate": "an error of 0.44 eV, against a bar of 0.40 and 0.38 for predicting no change", "work of separation": "an error in a change of 1.04 J/m², against a bar of 0.45 and 0.54 for predicting no change"}}, "known_limit": "Against measurements of liquid metals on crystals with a gap, this method's works of separation did worse than predicting no change. They are those of ideal, clean faces, and can be many times the measured ones, above all on diamond, SiC and nitrides.", "warnings": ["Nothing tests whether the two crystals would react, or whether this interface could be grown. Other faces, endings or oxygen contents can give very different values."], "substrate": {"formula": "PtGeSe", "space_group": "Pca2_1", "lattice_lengths_A": [6.037, 6.093, 6.01], "face": "(010)", "cells_in_the_ending": 1, "outer_planes_before_relaxing": "Se₂, Pt₂ at 0.8 Å, Ge₂ at 1.5 Å, Ge₂ at 3.0 Å", "hse06_gap_eV": 0.9, "spin_orbit_coupling_included": true, "bare_ionisation_energy_eV": 5.89, "bare_electron_affinity_eV": 4.99}, "film": {"formula": "Ag", "space_group": "Fm-3m", "lattice_lengths_A": [4.083, 4.083, 4.083], "face": "(100)", "cells_in_the_ending": 1, "outer_planes_before_relaxing": "Ag, Ag at 2.0 Å", "bare_work_function_eV": 4.22}, "fit": "4 cells of Ag(100) on 1 of PtGeSe(010), with [01-1] along [001], in 36.3 Å² and 72 atoms; the film is strained by +4.6% and +4.1% in the plane and −6.2% along its normal", "values": {"electron_barrier_eV": 0.27, "hole_barrier_eV": 0.63, "work_of_separation_J_per_m2": 1.32, "shortest_distance_across_A": 2.66, "interface_dipole_eV": -1.04}, "standard_errors": {}, "definitions": {"electron_barrier_eV": "The substrate's conduction edge less the Fermi level.", "hole_barrier_eV": "The Fermi level less the substrate's valence edge.", "work_of_separation_J_per_m2": "The energy to part the interface into two relaxed slabs, with the film still strained.", "shortest_distance_across_A": "The shortest distance between an atom of the substrate and one of the film.", "interface_dipole_eV": "How far joining raises the film's levels against the substrate's, from where a common vacuum level puts them."}, "search": ["the learned potential PET-MAD, with D3's dispersion, relaxed 32 placings, and has a work of separation of 1.57 J/m² for this one", "PtGeSe ends, before relaxing and in one cell of its face, in Se₂, Pt₂ at 0.8 Å, Ge₂ at 1.5 Å, Ge₂ at 3.0 Å"], "other_endings": [], "bonding": "shortest distance across 2.66 Å (Ag–Se, the film's atom first); contacts within 1.17 times their covalent radii and 0.7 Å of both atoms' shortest: Ag–Se 11.0 per nm² at 2.66–2.75 Å, Ag–Pt 5.5 per nm² at 2.95–2.96 Å", "structure": {"cell_A": [[6.01, 0.0, 0.0], [0.0, 6.037, 0.0], [0.0, 0.0, 48.0]], "symbols": "Se Se Pt Pt Ge Ge Ge Ge Pt Pt Se Se Se Se Pt Pt Ge Ge Ge Ge Pt Pt Se Se Se Se Pt Pt Ge Ge Ge Ge Pt Pt Se Se Se Se Pt Pt Ge Ge Ge Ge Pt Pt Se Se Ag Ag Ag Ag Ag Ag Ag Ag Ag Ag Ag Ag Ag Ag Ag Ag Ag Ag Ag Ag Ag Ag Ag Ag", "substrate_atoms": 48, "positions_from_the_learned_potential_A": [[3.71, 5.34, 6.86], [0.71, 3.72, 6.86], [5.99, 6.03, 7.74], [2.98, 3.03, 7.74], [2.28, 0.7, 8.27], [5.29, 2.32, 8.27], [5.25, 5.31, 9.92], [2.25, 3.74, 9.92], [3.0, 6.0, 10.57], [6.0, 3.06, 10.57], [0.68, 0.71, 11.32], [3.69, 2.31, 11.32], [3.7, 5.33, 12.99], [0.69, 3.72, 12.99], [0.02, 0.05, 13.75], [3.03, 2.97, 13.75], [2.3, 0.72, 14.45], [5.3, 2.3, 14.45], [5.3, 5.32, 15.97], [2.3, 3.73, 15.97], [3.03, 5.98, 16.67], [0.02, 3.07, 16.67], [0.69, 0.7, 17.42], [3.7, 2.32, 17.42], [3.7, 5.33, 19.09], [0.69, 3.72, 19.09], [0.02, 0.05, 19.84], [3.03, 2.97, 19.84], [2.3, 0.72, 20.54], [5.3, 2.3, 20.54], [5.3, 5.32, 22.06], [2.3, 3.73, 22.06], [3.03, 5.98, 22.77], [0.02, 3.07, 22.77], [0.69, 0.7, 23.52], [3.7, 2.32, 23.52], [3.7, 5.33, 25.19], [0.69, 3.73, 25.19], [0.01, 0.04, 25.93], [3.02, 2.98, 25.94], [2.28, 0.72, 26.59], [5.29, 2.29, 26.59], [5.28, 5.29, 28.18], [2.27, 3.77, 28.19], [3.03, 6.0, 28.83], [0.03, 3.07, 28.83], [0.7, 0.72, 29.57], [3.71, 2.31, 29.58], [0.6, 1.55, 41.14], [5.11, 3.06, 39.27], [0.6, 1.55, 37.34], [5.11, 3.05, 35.44], [0.6, 1.55, 33.52], [5.17, 3.13, 31.65], [3.6, 1.55, 41.14], [2.1, 3.06, 39.27], [3.61, 1.55, 37.34], [2.11, 3.06, 35.44], [3.61, 1.56, 33.51], [2.03, 3.15, 31.55], [0.6, 4.57, 41.14], [5.11, 0.04, 39.27], [0.6, 4.57, 37.34], [5.12, 0.04, 35.44], [0.6, 4.57, 33.54], [5.03, 6.0, 31.56], [3.6, 4.57, 41.14], [2.1, 0.04, 39.27], [3.61, 4.57, 37.34], [2.1, 0.04, 35.43], [3.61, 4.56, 33.54], [2.16, 6.01, 31.66]], "relaxed_positions_A": [[3.71, 5.34, 6.86], [0.71, 3.72, 6.86], [5.99, 6.03, 7.74], [2.98, 3.03, 7.74], [2.28, 0.7, 8.27], [5.29, 2.32, 8.27], [5.25, 5.31, 9.92], [2.25, 3.74, 9.92], [3.0, 6.0, 10.57], [6.0, 3.06, 10.57], [0.68, 0.71, 11.32], [3.69, 2.31, 11.32], [3.7, 5.33, 12.99], [0.69, 3.72, 12.99], [0.02, 0.05, 13.75], [3.03, 2.97, 13.75], [2.3, 0.72, 14.45], [5.3, 2.3, 14.45], [5.3, 5.32, 15.97], [2.3, 3.73, 15.97], [3.03, 5.98, 16.67], [0.02, 3.07, 16.67], [0.69, 0.7, 17.42], [3.7, 2.32, 17.42], [3.7, 5.33, 19.09], [0.69, 3.72, 19.09], [0.02, 0.05, 19.84], [3.03, 2.97, 19.84], [2.3, 0.72, 20.54], [5.3, 2.3, 20.54], [5.3, 5.32, 22.06], [2.3, 3.73, 22.06], [3.03, 5.98, 22.77], [0.02, 3.07, 22.77], [0.69, 0.7, 23.52], [3.7, 2.32, 23.52], [3.7, 5.33, 25.18], [0.69, 3.72, 25.18], [0.01, 0.05, 25.93], [3.01, 2.97, 25.93], [2.28, 0.72, 26.61], [5.28, 2.3, 26.61], [5.31, 5.3, 28.18], [2.31, 3.76, 28.18], [3.06, 5.99, 28.84], [0.06, 3.07, 28.84], [0.74, 0.74, 29.57], [3.75, 2.29, 29.58], [0.6, 1.55, 41.15], [5.11, 3.06, 39.28], [0.61, 1.55, 37.36], [5.11, 3.05, 35.43], [0.61, 1.54, 33.5], [5.19, 3.15, 31.65], [3.61, 1.55, 41.15], [2.11, 3.06, 39.28], [3.61, 1.55, 37.36], [2.11, 3.05, 35.44], [3.61, 1.56, 33.5], [2.01, 3.13, 31.53], [0.6, 4.57, 41.15], [5.11, 0.04, 39.28], [0.61, 4.57, 37.36], [5.11, 0.05, 35.44], [0.6, 4.57, 33.54], [5.02, 6.0, 31.55], [3.61, 4.57, 41.15], [2.11, 0.04, 39.28], [3.61, 4.57, 37.36], [2.1, 0.04, 35.43], [3.61, 4.55, 33.54], [2.18, 5.98, 31.66]], "largest_force_eV_per_A": 0.04}, "run_times": ["structure search with the learned potential PET-MAD and D3 (72 atoms): 99 s on 16 vCPUs (AMD EPYC).", "r²SCAN+rVV10 potentials and edges of a bulk crystal in our DFT code (12 atoms): 9 s on 16 vCPUs (AMD EPYC).", "HSE06 band edges of a bulk crystal in our DFT code (12 atoms): 22 s on 16 vCPUs (AMD EPYC).", "r²SCAN+rVV10 relaxation of a slab in our DFT code, 3 runs (24 to 72 atoms): 20 to 169 s each on 16 vCPUs (AMD EPYC).", "r²SCAN+rVV10 single point of a slab in our DFT code, 3 runs (24 to 72 atoms): 38 to 258 s each on 16 vCPUs (AMD EPYC, Intel Xeon)."]}